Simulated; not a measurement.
{"material": "C2/m NbSb₂(001) on P2₁/c HfO₂(11-1)", "family": "metals on semiconductors and insulators", "design": {"substrate": "HfO2", "film": "NbSb2", "fit": 1}, "method": "One abrupt interface between two stoichiometric slabs in vacuum, at 0 K, with the film strained to the substrate. Indices are on the axes of each space group's standard setting. Each crystal was relaxed beforehand in r²SCAN+rVV10 in VASP. The learned potential PET-MAD ranked its faces and endings, and with D3 chose the arrangement, and but for magnetic metals and some other magnets set the film's thinning and inner displacements and each slab's far face, which DFT holds as they are. r²SCAN+rVV10 in our DFT code (PAW, 480 eV, dipole correction) relaxed up to 6 Å on each side of the interface, and the same atoms of each slab alone, for up to three pairs of endings. The values are those of the pair with the highest work of separation less the cost of its two cuts, which is the potential's less what the bare slabs gain in DFT. Band edges are those of the unstrained bulk crystals in HSE06, plus any spin–orbit shift from r²SCAN in VASP, lined up by the atoms' potentials in each slab's middle, and followed to the interface along any field there.", "check_against_measurements": {"summary": "The barriers were compared with published measurements on 249 pairs, whatever face was measured and with a pair's two barriers related by its measured gap, and were 0.45 eV off for electrons and 0.53 for holes (root mean square), with the largest misses on wide gaps. Their differences between two substrates under one metal beat predicting none, though for electrons only narrowly without the gaps of over 5 eV, but those between two metals on one substrate didn't: they were 0.44 eV off against 0.38, though 70% of those measured at 0.2 eV or more had the right sign. The works were compared with those of 62 pairs, mostly from liquid drops on ceramics or glass and then raised by 28% (the median by which the solid metals' calculated surface energies exceed their liquids' measured surface tensions), and were 0.76 J/m² too high on average, most of all on nitrides, SiC and diamond, and their differences were worse than predicting none (1.04 against 0.54 J/m²). The dipole is unchecked. Where two metals' barriers were calculated to differ by 0.65 eV or more, the measured difference was typically a third of that, so a ranking of metals is the calculation's, and may not hold in real contacts. The 25 electron barriers that were calculated at 0.6 eV or less, with 1.5 eV or more for holes, were 0.5 eV too low on average. About a fifth of the library was added after this comparison: most of its magnets, ordered alloys and semimetals, every crystal of over 24 atoms, and those with Pr, Nd or a noble gas. Eleven electron barriers with those metals, seven of them Cr's, were then 0.77 eV off, or 0.43 without Cr on BN, which was 2.2 eV too low. Three more were stopped unfinished.", "properties": {"electron barrier": {"bar": "missed, with an error in a change of substrate of 0.63 eV, against a bar of 0.40 and 1.31 for predicting no change", "least_change_taken_as_resolved": "0.65 eV"}, "hole barrier": {"bar": "missed, with an error in a change of substrate of 0.80 eV, against a bar of 0.40 and 1.71 for predicting no change", "least_change_taken_as_resolved": "0.8 eV"}}, "failed": {"a barrier's change between two metals on one substrate": "an error of 0.44 eV, against a bar of 0.40 and 0.38 for predicting no change", "work of separation": "an error in a change of 1.04 J/m², against a bar of 0.45 and 0.54 for predicting no change"}}, "known_limit": "Against measurements of liquid metals on crystals with a gap, this method's works of separation did worse than predicting no change. They are those of ideal, clean faces, and can be many times the measured ones, above all on diamond, SiC and nitrides.", "warnings": ["Nothing tests how far the two crystals would react in time, or whether this interface could be grown. Other faces, endings or oxygen contents can give very different values."], "caution": "Some of these results are doubtful; see the notes after them.", "substrate": {"formula": "HfO2", "space_group": "P2_1/c", "lattice_lengths_A": [5.093, 5.17, 5.267], "face": "(11-1)", "cells_in_the_ending": 1, "outer_planes_before_relaxing": "O, O₂ at 0.5 Å, Hf₂O at 1.0 Å, Hf₂O at 1.4 Å", "on_the_relaxed_bare_face": "each element's outermost atom lies at a depth of 0.0 Å for O and 0.9 Å for Hf", "hse06_gap_eV": 5.67, "r2scan_rvv10_gap_without_spin_orbit_coupling_eV": 4.57, "spin_orbit_coupling_included": true, "bare_ionisation_energy_eV": 7.94, "bare_electron_affinity_eV": 2.28}, "film": {"formula": "NbSb2", "space_group": "C2/m", "lattice_lengths_A": [10.262, 3.658, 8.371], "face": "(001)", "cells_in_the_ending": 1, "outer_planes_before_relaxing": "Nb, Sb at 0.6 Å, Sb at 2.2 Å, Nb at 2.8 Å", "on_the_relaxed_bare_face": "each element's outermost atom lies at a depth of 0.0 Å for Sb and 0.1 Å for Nb", "note": "The lattice lengths are the unstrained crystal's, and the bare levels the strained film's.", "bare_work_function_eV": 3.69}, "fit": "5 cells of NbSb₂(001) on 2 of HfO₂(11-1), with [130] along [1-10], in 87.2 Å² and 204 atoms; the film is strained by −2.4% and −4.8% in the plane and +2.8% along its normal", "values": {"electron_barrier_eV": 1.52, "hole_barrier_eV": 4.15, "work_of_separation_J_per_m2": 1.5, "shortest_distance_across_A": 2.06, "interface_dipole_eV": -0.11}, "standard_errors": {}, "definitions": {"electron_barrier_eV": "The substrate's conduction edge less the Fermi level.", "hole_barrier_eV": "The Fermi level less the substrate's valence edge.", "work_of_separation_J_per_m2": "The energy to part the interface into two relaxed slabs, with the film still strained.", "shortest_distance_across_A": "The shortest distance between an atom of the substrate and one of the film.", "interface_dipole_eV": "How far joining raises the film's levels against the substrate's, from where a common vacuum level puts them."}, "search": ["the learned potential PET-MAD, with D3's dispersion, relaxed 48 placings of 3 pairs of endings, and has a work of separation of 1.70 J/m² for this one", "HfO₂ ends, before relaxing and in one cell of its face, in O, O₂ at 0.5 Å, Hf₂O at 1.0 Å, Hf₂O at 1.4 Å", "NbSb₂ ends, before relaxing and in one cell of its face, in Nb, Sb at 0.6 Å, Sb at 2.2 Å, Nb at 2.8 Å"], "other_endings": ["in the same DFT with NbSb₂ ending in Sb, Nb at 2.0 Å, Sb at 2.6 Å, which ranks 0.71 J/m² behind: electron barrier 2.36 eV, hole barrier 3.30 eV, dipole +0.09 eV and work of separation 0.70 J/m², with a bare work function of 4.73 eV for NbSb₂ and Sb–O nearest across (its joined cell's furthest atom, of Sb, moved 0.89 Å)", "in the same DFT with NbSb₂ ending in Sb, Sb at 0.5 Å, Nb at 2.5 Å, which ranks 1.10 J/m² behind: electron barrier 2.15 eV, hole barrier 3.51 eV, dipole +0.19 eV and work of separation 0.42 J/m², with a bare work function of 4.62 eV for NbSb₂ and Sb–O nearest across (its joined cell's furthest atom, of Sb, moved 0.86 Å)"], "bonding": "shortest distance across 2.06 Å (Nb–O, the film's atom first); contacts within 1.17 times their covalent radii and 0.7 Å of both atoms' shortest: Nb–O 10.3 per nm² at 2.06–2.47 Å, Nb–Hf 3.4 per nm² at 2.86–2.95 Å, Sb–Hf 6.9 per nm² at 3.15–3.61 Å", "structure": {"cell_A": [[3.217, 6.506, 0.0], [-10.186, 6.506, 0.0], [0.0, 0.0, 46.08]], "symbols": "O O O Hf O Hf Hf O Hf O O O O O O Hf O Hf Hf O Hf O O O O O O Hf O Hf Hf O Hf O O O O O O Hf O Hf Hf O Hf O O O O O O Hf O Hf Hf O Hf O O O O O O Hf O Hf Hf O Hf O O O O O O Hf O Hf Hf O Hf O O O O O O Hf O Hf Hf O Hf O O O O O O Hf O Hf Hf O Hf O O O O O O Hf O Hf Hf O Hf O O O O O O Hf O Hf Hf O Hf O O O O O O Hf O Hf Hf O Hf O O O Sb Sb Nb Sb Sb Nb Sb Sb Nb Sb Sb Nb Sb Sb Nb Sb Sb Nb Sb Sb Nb Sb Sb Nb Sb Sb Nb Sb Sb Nb Sb Sb Nb Sb Sb Nb Sb Sb Nb Sb Sb Nb Sb Sb Nb Sb Sb Nb Sb Sb Nb Sb Sb Nb Sb Sb Nb Sb Sb Nb", "substrate_atoms": 144, "positions_from_the_learned_potential_A": [[-2.35, 2.14, 6.7], [-2.09, 7.81, 7.15], [-0.62, 4.48, 7.25], [-0.6, 2.25, 7.6], [2.46, 6.66, 7.65], [-2.24, 5.87, 7.87], [1.16, 5.16, 8.16], [-3.62, 4.29, 7.81], [-0.5, 8.75, 8.13], [-0.28, 6.61, 8.66], [1.01, 3.19, 8.86], [-1.79, 2.4, 9.19], [-2.48, 6.13, 9.83], [1.46, 5.44, 10.22], [-0.75, 8.53, 10.43], [-0.53, 6.36, 10.76], [-0.71, 4.32, 10.91], [1.23, 3.39, 11.0], [-2.02, 2.76, 11.19], [-0.07, 1.84, 11.3], [2.94, 6.34, 11.46], [-3.51, 4.17, 11.76], [0.97, 7.25, 11.97], [-1.82, 6.46, 12.34], [1.02, 3.81, 13.01], [-1.77, 3.02, 13.38], [2.71, 6.12, 13.59], [-3.75, 3.93, 13.9], [-0.72, 8.41, 14.04], [1.21, 7.53, 14.16], [-2.02, 6.86, 14.33], [-0.08, 5.97, 14.45], [-0.28, 3.94, 14.59], [-0.03, 1.76, 14.9], [-2.25, 4.85, 15.11], [1.66, 4.06, 15.48], [-2.2, 1.42, 16.15], [-1.77, 7.13, 16.52], [-0.51, 3.72, 16.73], [-0.26, 1.54, 17.04], [2.76, 6.02, 17.18], [-2.0, 5.13, 17.3], [1.47, 4.46, 17.47], [-3.3, 3.57, 17.59], [-0.28, 8.05, 17.73], [-0.03, 5.87, 18.04], [-2.25, 8.96, 18.25], [-1.55, 1.66, 18.62], [-2.2, 5.53, 19.29], [1.71, 4.78, 19.7], [-0.51, 7.81, 19.88], [-0.24, 5.67, 20.15], [-0.46, 3.63, 20.33], [-2.02, 9.21, 20.41], [-1.75, 2.08, 20.59], [0.19, 1.18, 20.79], [-3.51, 5.63, 20.82], [-3.26, 3.45, 21.2], [1.22, 6.62, 21.49], [-1.51, 5.84, 21.77], [1.26, 3.24, 22.44], [-1.52, 2.45, 22.86], [-3.81, 5.36, 22.89], [-3.51, 3.31, 23.36], [-0.29, 7.82, 24.05], [1.68, 6.96, 23.6], [-1.7, 6.29, 23.69], [0.3, 5.47, 24.16], [0.0, 3.42, 24.02], [0.37, 1.18, 24.22], [-2.06, 4.42, 24.49], [-4.95, 3.46, 24.81], [-5.83, 8.64, 6.7], [-8.79, 7.81, 7.15], [-4.1, 10.99, 7.25], [-4.09, 8.76, 7.6], [-4.24, 6.66, 7.65], [-8.94, 5.87, 7.87], [-5.54, 5.16, 8.16], [-7.11, 10.79, 7.81], [-7.2, 8.75, 8.13], [-6.99, 6.61, 8.66], [-2.48, 9.7, 8.86], [-5.27, 8.91, 9.19], [-9.18, 6.13, 9.83], [-5.25, 5.44, 10.22], [-7.45, 8.53, 10.43], [-7.23, 6.36, 10.76], [-4.19, 10.83, 10.91], [-2.26, 9.9, 11.0], [-5.5, 9.27, 11.19], [-3.56, 8.35, 11.3], [-3.76, 6.34, 11.46], [-7.0, 10.67, 11.76], [-5.73, 7.25, 11.97], [-8.52, 6.46, 12.34], [-5.68, 3.81, 13.01], [-5.26, 9.53, 13.38], [-3.99, 6.12, 13.59], [-7.23, 10.44, 13.9], [-7.42, 8.41, 14.04], [-5.49, 7.53, 14.16], [-8.72, 6.86, 14.33], [-6.78, 5.97, 14.45], [-3.76, 10.45, 14.59], [-3.51, 8.26, 14.9], [-5.73, 11.36, 15.11], [-5.04, 4.06, 15.48], [-5.68, 7.92, 16.15], [-8.47, 7.13, 16.52], [-3.99, 10.23, 16.73], [-3.75, 8.04, 17.04], [-3.94, 6.02, 17.18], [-5.49, 11.63, 17.3], [-5.23, 4.46, 17.47], [-6.78, 10.08, 17.59], [-6.98, 8.05, 17.73], [-6.73, 5.87, 18.04], [-8.95, 8.96, 18.25], [-5.04, 8.17, 18.62], [-5.68, 12.03, 19.29], [-5.01, 4.72, 19.68], [-7.23, 7.81, 19.89], [-6.97, 5.63, 20.16], [-3.95, 10.11, 20.38], [-8.71, 9.25, 20.41], [-5.25, 8.54, 20.58], [-3.33, 7.65, 20.69], [-6.97, 12.16, 20.88], [-6.75, 9.96, 21.17], [-5.51, 6.52, 21.42], [-8.25, 5.73, 21.82], [-2.2, 9.41, 22.45], [-5.04, 8.72, 22.76], [-7.21, 11.92, 23.04], [-7.01, 9.64, 23.27], [-7.14, 7.62, 23.49], [-5.22, 6.73, 23.54], [-8.5, 6.09, 23.79], [-6.56, 5.22, 24.14], [-3.57, 9.59, 23.98], [-3.33, 7.42, 24.3], [-5.54, 10.55, 24.48], [-8.18, 9.69, 25.0], [-0.69, 5.23, 39.38], [1.74, 3.93, 38.54], [-0.29, 4.22, 36.59], [0.72, 1.63, 35.99], [1.61, 4.28, 34.35], [-0.82, 5.59, 33.74], [0.63, 1.83, 31.73], [-0.31, 4.3, 31.15], [1.01, 5.77, 29.15], [-8.15, 9.69, 28.6], [-0.43, 4.47, 27.04], [0.66, 1.91, 26.34], [-7.44, 7.83, 39.38], [-5.01, 6.53, 38.54], [-7.04, 6.82, 36.59], [-6.04, 4.24, 35.99], [-5.15, 6.88, 34.35], [-7.58, 8.19, 33.74], [-6.12, 4.43, 31.73], [-7.06, 6.9, 31.15], [-5.72, 8.4, 29.14], [-4.69, 5.82, 28.59], [-7.1, 7.1, 26.88], [-5.87, 4.62, 26.32], [-4.01, 3.93, 39.38], [-1.58, 2.63, 38.54], [-3.61, 2.92, 36.59], [0.61, 6.84, 35.99], [-1.72, 2.98, 34.35], [-4.14, 4.29, 33.74], [0.53, 7.03, 31.73], [-3.63, 3.0, 31.15], [-2.28, 4.46, 29.2], [-1.32, 1.85, 28.52], [-3.63, 3.15, 27.08], [0.28, 7.04, 26.19], [2.64, 6.53, 39.38], [-5.12, 11.73, 38.54], [-7.15, 12.03, 36.59], [-6.15, 9.44, 35.99], [-8.47, 5.58, 34.35], [2.5, 6.89, 33.74], [-6.23, 9.63, 31.73], [-7.17, 12.11, 31.15], [-9.06, 7.07, 29.12], [-4.84, 11.04, 28.43], [2.8, 5.85, 26.82], [-6.38, 9.73, 26.34], [-4.12, 9.14, 39.38], [-1.69, 7.83, 38.54], [-3.72, 8.12, 36.59], [-2.71, 5.54, 35.99], [-1.82, 8.18, 34.35], [-4.25, 9.49, 33.74], [-2.8, 5.73, 31.73], [-3.74, 8.2, 31.15], [-2.41, 9.7, 29.14], [-1.43, 7.08, 28.53], [-3.85, 8.46, 26.92], [-2.86, 5.78, 26.36]], "relaxed_positions_A": [[-2.35, 2.14, 6.7], [-2.09, 7.81, 7.15], [-0.62, 4.48, 7.25], [-0.6, 2.25, 7.6], [2.46, 6.66, 7.65], [-2.24, 5.87, 7.87], [1.16, 5.16, 8.16], [-3.62, 4.29, 7.81], [-0.5, 8.75, 8.13], [-0.28, 6.61, 8.66], [1.01, 3.19, 8.86], [-1.79, 2.4, 9.19], [-2.48, 6.13, 9.83], [1.46, 5.44, 10.22], [-0.75, 8.53, 10.43], [-0.53, 6.36, 10.76], [-0.71, 4.32, 10.91], [1.23, 3.39, 11.0], [-2.02, 2.76, 11.19], [-0.07, 1.84, 11.3], [2.94, 6.34, 11.46], [-3.51, 4.17, 11.76], [0.97, 7.25, 11.97], [-1.82, 6.46, 12.34], [1.02, 3.81, 13.01], [-1.77, 3.02, 13.38], [2.71, 6.12, 13.59], [-3.75, 3.93, 13.9], [-0.72, 8.41, 14.04], [1.21, 7.53, 14.16], [-2.02, 6.86, 14.33], [-0.08, 5.97, 14.45], [-0.28, 3.94, 14.59], [-0.03, 1.76, 14.9], [-2.25, 4.85, 15.11], [1.66, 4.06, 15.48], [-2.2, 1.42, 16.15], [-1.77, 7.13, 16.52], [-0.51, 3.72, 16.73], [-0.26, 1.54, 17.04], [2.76, 6.02, 17.18], [-2.0, 5.13, 17.3], [1.47, 4.46, 17.47], [-3.3, 3.57, 17.59], [-0.28, 8.05, 17.73], [-0.03, 5.87, 18.04], [-2.25, 8.96, 18.25], [-1.55, 1.66, 18.62], [-2.2, 5.53, 19.29], [1.71, 4.77, 19.68], [-0.5, 7.83, 19.86], [-0.25, 5.66, 20.17], [-0.46, 3.63, 20.28], [-2.02, 9.22, 20.44], [-1.75, 2.1, 20.61], [0.19, 1.19, 20.8], [-3.52, 5.65, 20.85], [-3.26, 3.45, 21.19], [1.21, 6.63, 21.45], [-1.51, 5.8, 21.77], [1.26, 3.3, 22.43], [-1.49, 2.51, 22.84], [-3.83, 5.39, 22.9], [-3.5, 3.37, 23.37], [-0.25, 7.84, 23.95], [1.73, 7.01, 23.56], [-1.65, 6.37, 23.69], [0.36, 5.52, 24.14], [0.0, 3.46, 24.04], [0.39, 1.22, 24.15], [-2.04, 4.48, 24.5], [-4.95, 3.41, 24.81], [-5.83, 8.64, 6.7], [-8.79, 7.81, 7.15], [-4.1, 10.99, 7.25], [-4.09, 8.76, 7.6], [-4.24, 6.66, 7.65], [-8.94, 5.87, 7.87], [-5.54, 5.16, 8.16], [-7.11, 10.79, 7.81], [-7.2, 8.75, 8.13], [-6.99, 6.61, 8.66], [-2.48, 9.7, 8.86], [-5.27, 8.91, 9.19], [-9.18, 6.13, 9.83], [-5.25, 5.44, 10.22], [-7.45, 8.53, 10.43], [-7.23, 6.36, 10.76], [-4.19, 10.83, 10.91], [-2.26, 9.9, 11.0], [-5.5, 9.27, 11.19], [-3.56, 8.35, 11.3], [-3.76, 6.34, 11.46], [-7.0, 10.67, 11.76], [-5.73, 7.25, 11.97], [-8.52, 6.46, 12.34], [-5.68, 3.81, 13.01], [-5.26, 9.53, 13.38], [-3.99, 6.12, 13.59], [-7.23, 10.44, 13.9], [-7.42, 8.41, 14.04], [-5.49, 7.53, 14.16], [-8.72, 6.86, 14.33], [-6.78, 5.97, 14.45], [-3.76, 10.45, 14.59], [-3.51, 8.26, 14.9], [-5.73, 11.36, 15.11], [-5.04, 4.06, 15.48], [-5.68, 7.92, 16.15], [-8.47, 7.13, 16.52], [-3.99, 10.23, 16.73], [-3.75, 8.04, 17.04], [-3.94, 6.02, 17.18], [-5.49, 11.63, 17.3], [-5.23, 4.46, 17.47], [-6.78, 10.08, 17.59], [-6.98, 8.05, 17.73], [-6.73, 5.87, 18.04], [-8.95, 8.96, 18.25], [-5.04, 8.17, 18.62], [-5.68, 12.03, 19.29], [-5.0, 4.72, 19.66], [-7.23, 7.82, 19.87], [-6.97, 5.63, 20.19], [-3.95, 10.11, 20.33], [-8.71, 9.25, 20.45], [-5.26, 8.54, 20.61], [-3.32, 7.65, 20.68], [-6.96, 12.15, 20.89], [-6.75, 9.96, 21.16], [-5.5, 6.53, 21.39], [-8.24, 5.7, 21.8], [-2.2, 9.44, 22.45], [-5.03, 8.75, 22.72], [-7.19, 11.94, 23.02], [-7.0, 9.64, 23.31], [-7.16, 7.61, 23.37], [-5.23, 6.76, 23.65], [-8.49, 6.12, 23.79], [-6.55, 5.22, 24.14], [-3.6, 9.57, 24.01], [-3.28, 7.45, 24.24], [-5.51, 10.6, 24.45], [-8.16, 9.68, 24.99], [-0.6, 5.23, 39.35], [1.83, 3.92, 38.52], [-0.2, 4.21, 36.56], [0.81, 1.63, 35.97], [1.7, 4.27, 34.33], [-0.73, 5.58, 33.72], [0.72, 1.82, 31.71], [-0.22, 4.29, 31.13], [1.11, 5.77, 29.15], [-8.06, 9.67, 28.6], [-0.31, 4.46, 27.07], [0.77, 1.92, 26.32], [-7.35, 7.83, 39.35], [-4.92, 6.52, 38.52], [-6.95, 6.81, 36.56], [-5.95, 4.23, 35.97], [-5.06, 6.87, 34.33], [-7.49, 8.18, 33.72], [-6.03, 4.42, 31.71], [-6.97, 6.89, 31.13], [-5.62, 8.39, 29.08], [-4.61, 5.78, 28.59], [-6.99, 7.09, 26.76], [-5.77, 4.6, 26.28], [-3.92, 3.92, 39.35], [-1.49, 2.62, 38.52], [-3.52, 2.91, 36.56], [0.7, 6.83, 35.97], [-1.63, 2.97, 34.33], [-4.06, 4.28, 33.72], [0.62, 7.02, 31.71], [-3.54, 2.99, 31.13], [-2.2, 4.46, 29.16], [-1.23, 1.83, 28.47], [-3.55, 3.12, 27.1], [0.35, 6.99, 26.13], [2.73, 6.53, 39.35], [-5.03, 11.73, 38.52], [-7.06, 12.02, 36.56], [-6.06, 9.43, 35.97], [-8.38, 5.57, 34.33], [2.59, 6.88, 33.72], [-6.14, 9.63, 31.71], [-7.08, 12.1, 31.13], [-8.98, 7.07, 29.07], [-4.71, 11.01, 28.42], [2.9, 5.86, 26.78], [-6.25, 9.74, 26.35], [-4.03, 9.13, 39.35], [-1.6, 7.82, 38.52], [-3.63, 8.12, 36.56], [-2.62, 5.53, 35.97], [-1.73, 8.18, 34.33], [-4.16, 9.48, 33.72], [-2.71, 5.72, 31.71], [-3.65, 8.2, 31.13], [-2.31, 9.69, 29.13], [-1.32, 7.07, 28.51], [-3.74, 8.42, 26.94], [-2.76, 5.71, 26.35]], "largest_force_eV_per_A": 0.045}, "notes_on_the_results": {"warnings": ["NbSb₂ has few states at its Fermi level, which its faces, strain or doping can therefore move, and it's calculated without spin–orbit coupling."]}, "run_times": ["structure search with the learned potential PET-MAD and D3 (204 atoms): 532 s on 16 vCPUs (AMD EPYC).", "r²SCAN+rVV10 potentials and edges of a bulk crystal in our DFT code (12 atoms): 13 s on 16 vCPUs (AMD EPYC).", "HSE06 band edges of a bulk crystal in our DFT code (12 atoms): 9 s on 16 vCPUs (AMD EPYC).", "r²SCAN+rVV10 relaxation of a slab in our DFT code, 7 runs (60 to 204 atoms): 86 to 2,341 s each on 16 vCPUs (AMD EPYC, Intel Xeon).", "r²SCAN+rVV10 single point of a slab in our DFT code, 4 runs (144 to 204 atoms): 275 to 1,139 s each on 60 vCPUs (AMD EPYC, Intel Xeon).", "r²SCAN+rVV10 single point of a slab in our DFT code, 3 runs (60 atoms): 182 to 297 s each on 16 vCPUs (Intel Xeon)."]}